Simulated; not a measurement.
{"formula": "Sr3Lu2O6", "space_group": "I4/mmm", "property": "lattice thermal conductivity", "of": {"temperature_K": 300}, "method": {"name": "harmonic phonons by finite displacements in r²SCAN", "program": "Our DFT code for the forces and phonopy 4.13 for the interpolation, with our own scripts for the force constants and sums", "known_error": "In our tests of r²SCAN, 11 of 136 crystals with a measured structure had an imaginary mode, and in 7 crystals whose lowest mode was at 20i to 73i cm⁻¹, VASP's lay within 9 cm⁻¹ of it."}, "notes": ["Wavevectors q are in the reciprocal axes of the conventional cell.", "The remaining notes are on the crystal's structure and ground state.", "The gap in r²SCAN is typically 20 to 30% too narrow, by our tests."], "structure": {"cell": {"a": 4.215, "c": 20.238}, "sites": [["Sr", "2a", 0, 0, 0], ["Sr", "4e", 0, 0, 0.1819], ["Lu", "4e", 0, 0, 0.3996], ["O", "4e", 0, 0, 0.2982], ["O", "8g", 0, 0.5, 0.0806]], "relaxed_in": "r²SCAN", "starting_structure": "a guess, made by putting other elements into a structure that a learned potential had relaxed, and scaling its cell"}, "values": {"conductivity_W_per_m_K": null}, "ground_state": {"method": "r²SCAN", "program": "our DFT code", "energy_above_hull_meV_per_atom": 125, "magnetic_order": "none"}, "notes_on_the_results": {"notes": ["No conductivity was calculated, since the Boltzmann equation needs every phonon to be real.", "There are imaginary modes at 4 of the 4 wavevectors that were calculated. The lowest calculated mode is 130i cm⁻¹ at q = (1/2, 1/2, 0). It has 84% of its kinetic energy on O and 14% on Sr. O moves furthest. So the crystal would distort at 0 K, unless zero-point motion prevents it. Heat can make such a structure stable, which harmonic phonons can't show."]}, "run_times": {"this_property": ["Our DFT code, r²SCAN single point (11 atoms, 200 k-points): 16 s on 4 vCPUs (AMD EPYC).", "Our DFT code, r²SCAN single point, 33 runs: from 13 s (11 atoms, 200 k-points) to 43 s (22 atoms, 100 k-points) on 16 vCPUs (AMD EPYC), summing to 14 min.", "Our DFT code, r²SCAN DFPT permittivity and Born charges with their ground state (11 atoms, 64 k-points, further k-points of its own for the field's response): 35 s on 4 vCPUs (AMD EPYC).", "phonopy, phonon spectrum and thermal properties from given force constants (11 atoms): 2 s on 4 vCPUs (AMD EPYC).", "phonopy, phonon density of states from given force constants (11 atoms): 2 s on 4 vCPUs (AMD EPYC).", "Together these used 3.9 vCPU-hours."]}}